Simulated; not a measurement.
{"formula": "Sr3SiO", "space_group": "Imma", "property": "effective masses", "method": {"name": "r²SCAN+rVV10 without spin–orbit coupling or phonons, as the bare bands' conductivity masses, averaged over each edge's carriers at 300 K", "program": "The DFT code and BoltzTraP2 26.3.1", "known_error": "In our tests against HSE06 with spin–orbit coupling, r²SCAN's mean masses were 8% off for the electrons of 12 semiconductors and 13% off for the holes of nine, which were mostly too light."}, "notes": ["A carrier's mass is the harmonic mean over directions.", "The distance to the next band is the least at one k-point, among the states within 0.1 eV of the edge.", "The remaining notes are on the crystal's structure and ground state.", "A measured crystal that otherwise matches it is reported with a distortion to a lower symmetry, which the calculated one lacks."], "caution": "The crystal's structure or ground state is in some doubt; see the notes after the results.", "values": {"electron_mass_mₑ": 0.2, "electron_masses_by_direction_mₑ": {"along b": 0.18, "along a": 0.2, "along c": 0.21}, "electron_density_of_states_mass_mₑ": 0.31, "effective_density_of_conduction_states_at_300_K_per_cm3": 4.3e+18, "conduction_bottom_at": "Γ", "distance_to_the_next_conduction_band_eV": 0.0, "hole_mass_mₑ": 0.2, "hole_masses_by_direction_mₑ": {"along c": 0.16, "along a": 0.19, "along b": 0.26}, "hole_density_of_states_mass_mₑ": 0.24, "effective_density_of_valence_states_at_300_K_per_cm3": 3e+18, "valence_top_at": "Γ", "distance_to_the_next_valence_band_eV": 0.0}, "structure": {"cell": {"a": 7.077, "b": 10.032, "c": 7.121}, "sites": [["Sr", "4e", 0, 0.25, 0.0594], ["Sr", "8g", 0.25, 0.5308, 0.25], ["Si", "4e", 0, 0.25, 0.504], ["O", "4a", 0, 0, 0]], "relaxed_in": "r²SCAN+rVV10", "starting_structure": "a guess, made by putting other elements into another crystal's structure, and relaxing or resizing it with learned potentials"}, "ground_state": {"method": "r²SCAN+rVV10", "program": "dft", "energy_above_hull_meV_per_atom": 0, "magnetic_order": "none"}, "notes_on_the_results": {"notes": ["The remaining notes are on the crystal's structure and ground state.", "In r²SCAN+rVV10, a gap as narrow as this crystal's is often half the real one, or less."]}, "run_times": {"this_property": ["r²SCAN+rVV10 single point with band energies, 6 runs (10 atoms, 108 k-points): from 5 s (bands at 38 k-points) to 11 s (bands at 250 k-points) on 16 vCPUs (AMD EPYC), summing to 45 s.", "BoltzTraP2, band interpolation and Boltzmann transport (10 atoms, 5 bands, 479 irreducible k-points): 11 s on 4 vCPUs (Intel Xeon).", "Together these used 13 vCPU-minutes."]}}